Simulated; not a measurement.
{"material": "I4/mmm CaO₂(001) on Pnma Cs₂S(100)", "family": "junctions of semiconductors and insulators", "design": {"substrate": "Cs2S", "film": "CaO2", "fit": 1}, "method": "One abrupt interface between two stoichiometric slabs in vacuum, at 0 K, with the film strained to the substrate. Indices are on the axes of each space group's standard setting. Each crystal was relaxed beforehand in r²SCAN+rVV10 in VASP. The learned potential PET-MAD ranked its faces and endings, and with D3 chose the arrangement, and but for magnetic metals and some other magnets set the film's thinning and inner displacements and each slab's far face, which DFT holds as they are. r²SCAN+rVV10 in our DFT code (PAW, 480 eV, dipole correction) relaxed up to 6 Å on each side of the interface, and the same atoms of each slab alone, for up to three pairs of endings. The values are those of the pair with the highest work of separation less the cost of its two cuts, which is the potential's less what the bare slabs gain in DFT. Band edges are those of the unstrained bulk crystals in HSE06, plus any spin–orbit shift, lined up by the atoms' potentials in each slab's middle, and followed to the interface along any field there. The spin–orbit shifts of Cs₂S are from r²SCAN in VASP.", "check_against_measurements": {"summary": "The valence offsets were compared with published measurements on 103 pairs, whatever face was measured, and the conduction offsets on 40, many of them derived from measured gaps. They were 0.91 and 0.93 eV off (root mean square). Half of the valence offsets were within 0.38 eV, but 19 missed by over 1 eV, and the worst by 3.9 eV. Sorted afterwards, those with a face that is said to be made neutral by a partly filled plane, or with a warning of a field, did no better than predicting no change, and those with a gap of over 6 eV were about 1.2 eV off. The work and the dipole are unchecked. About a fifth of the library was added after this comparison: most of its magnets, ordered alloys and semimetals, every crystal of over 24 atoms, and those with Pr, Nd or a noble gas.", "properties": {"valence offset": {"bar": "missed, with a mean error in a change of 0.92 eV, against a bar of 0.35 and 1.76 for predicting no change", "least_change_taken_as_resolved": "0.95 eV"}, "conduction offset": {"bar": "missed, with a mean error in a change of 0.70 eV, against a bar of 0.35 and 1.42 for predicting no change", "least_change_taken_as_resolved": "0.95 eV"}}}, "known_limit": "Our DFT code often warns that a k-mesh, which is shifted off Γ, lacks the crystal's symmetry. For 107 bulk crystals with that warning, the HSE06 gaps were within 0.1 eV of VASP's. Its effect on the slabs is untested.", "warnings": ["Nothing tests how far the two crystals would react in time, or whether this interface could be grown. Other faces, endings or oxygen contents can give very different values."], "caution": "Some of these results are doubtful; see the notes after them.", "substrate": {"formula": "Cs2S", "space_group": "Pnma", "lattice_lengths_A": [8.469, 5.354, 10.415], "face": "(100)", "cells_in_the_ending": 1, "outer_planes_before_relaxing": "Cs, Cs at 1.0 Å, S₂ at 1.9 Å, Cs at 2.8 Å", "on_the_relaxed_bare_face": "each element's outermost atom lies at a depth of 0.0 Å for Cs and 1.3 Å for S", "hse06_gap_eV": 3.22, "r2scan_rvv10_gap_without_spin_orbit_coupling_eV": 2.75, "spin_orbit_coupling_included": true, "bare_ionisation_energy_eV": 2.93, "bare_electron_affinity_eV": -0.29}, "film": {"formula": "CaO2", "space_group": "I4/mmm", "lattice_lengths_A": [3.273, 3.273, 6.634], "face": "(001)", "cells_in_the_ending": 1, "outer_planes_before_relaxing": "O, Ca at 0.8 Å, O at 1.5 Å", "on_the_relaxed_bare_face": "each element's outermost atom lies at a depth of 0.0 Å for O and 0.8 Å for Ca", "note": "The lattice lengths are the unstrained crystal's, and the bare levels the strained film's.", "hse06_gap_eV": 5.02, "r2scan_rvv10_gap_without_spin_orbit_coupling_eV": 3.51, "spin_orbit_coupling_included": false, "bare_ionisation_energy_eV": 6.56, "bare_electron_affinity_eV": 1.54}, "fit": "10 cells of CaO₂(001) on 2 of Cs₂S(100), with [3-10] along [001], in 111.5 Å² and 240 atoms; the film is strained by +3.5% and +0.6% in the plane and −1.7% along its normal", "values": {"valence_offset_eV": -1.7, "conduction_offset_eV": 0.1, "work_of_separation_J_per_m2": 0.36, "shortest_distance_across_A": 2.8, "interface_dipole_eV": 1.93, "alignment": "between types I and II, as the two conduction edges are nearly level"}, "standard_errors": {}, "definitions": {"valence_offset_eV": "The film's valence edge less the substrate's.", "conduction_offset_eV": "The film's conduction edge less the substrate's.", "work_of_separation_J_per_m2": "The energy to part the interface into two relaxed slabs, with the film still strained.", "shortest_distance_across_A": "The shortest distance between an atom of the substrate and one of the film.", "interface_dipole_eV": "How far joining raises the film's levels against the substrate's, from where a common vacuum level puts them."}, "search": ["the learned potential PET-MAD, with D3's dispersion, relaxed 32 placings of 2 pairs of endings, and has a work of separation of 0.46 J/m² for this one", "Cs₂S ends, before relaxing and in one cell of its face, in Cs, Cs at 1.0 Å, S₂ at 1.9 Å, Cs at 2.8 Å", "CaO₂ ends, before relaxing and in one cell of its face, in O, Ca at 0.8 Å, O at 1.5 Å"], "other_endings": ["in the same DFT with Cs₂S ending in Cs, Cs at 1.5 Å, S₂ at 2.3 Å, which ranks 0.06 J/m² behind: valence offset −2.64 eV, conduction offset −0.84 eV, dipole +1.19 eV and work of separation 0.33 J/m², with a bare ionisation energy of 2.72 eV for Cs₂S and Ca–S nearest across (its joined cell's furthest atom, of Cs, moved 3.11 Å; less sure, for states deep in a bare slab's gap, a rearranged joined cell and a rearranged bare slab)"], "bonding": "shortest distance across 2.80 Å (Ca–S, the film's atom first); contacts within 1.17 times their covalent radii and 0.7 Å of both atoms' shortest: Ca–S 1.8 per nm² at 2.80–2.85 Å, O–Cs 8.1 per nm² at 2.83–3.60 Å, Ca–Cs 0.9 per nm² at 3.59 Å", "structure": {"cell_A": [[0.0, 10.415, 0.0], [-10.708, 0.0, 0.0], [0.0, 0.0, 53.76]], "symbols": "Cs Cs S S Cs Cs Cs Cs S S Cs Cs Cs Cs S S Cs Cs Cs Cs S S Cs Cs Cs Cs S S Cs Cs Cs Cs S S Cs Cs Cs Cs S S Cs Cs Cs Cs S S Cs Cs Cs Cs S S Cs Cs Cs Cs S S Cs Cs O Ca O O Ca O O Ca O O Ca O O Ca O O Ca O O Ca O O Ca O O Ca O O Ca O O Ca O O Ca O O Ca O O Ca O O Ca O O Ca O O Ca O O Ca O O Ca O O Ca O O Ca O O Ca O O Ca O O Ca O O Ca O O Ca O O Ca O O Ca O O Ca O O Ca O O Ca O O Ca O O Ca O O Ca O O Ca O O Ca O O Ca O O Ca O O Ca O O Ca O O Ca O O Ca O O Ca O O Ca O O Ca O O Ca O O Ca O O Ca O O Ca O O Ca O O Ca O O Ca O O Ca O O Ca O O Ca O O Ca O O Ca O O Ca O O Ca O O Ca O", "substrate_atoms": 60, "positions_from_the_learned_potential_A": [[-4.01, 7.26, 6.51], [-4.02, 1.04, 6.85], [-4.01, 4.09, 8.17], [-1.35, 9.22, 7.92], [-1.34, 5.87, 9.05], [-1.34, 1.85, 9.86], [-4.01, 8.66, 10.41], [-4.01, 4.43, 11.59], [-4.02, 1.16, 12.31], [-1.34, 6.37, 12.45], [-1.34, 9.66, 13.24], [-1.34, 3.38, 14.28], [-4.02, 7.03, 14.72], [-4.02, 0.76, 15.75], [-4.02, 4.05, 16.55], [-1.34, 9.26, 16.68], [-1.34, 5.97, 17.48], [-1.34, 1.82, 18.51], [-4.02, 8.59, 18.95], [-4.02, 4.45, 19.99], [-4.02, 1.16, 20.78], [-1.34, 6.37, 20.92], [-1.32, 9.64, 21.74], [-1.3, 3.59, 23.05], [-4.01, 7.13, 23.56], [-4.0, 0.74, 24.31], [-3.99, 4.11, 25.3], [-1.3, 9.32, 25.05], [-1.37, 6.35, 26.66], [-1.27, 2.11, 26.84], [-9.36, 7.26, 6.51], [-9.37, 1.04, 6.85], [-9.37, 4.09, 8.17], [-6.7, 9.22, 7.92], [-6.69, 5.87, 9.05], [-6.69, 1.85, 9.86], [-9.37, 8.66, 10.41], [-9.37, 4.43, 11.59], [-9.37, 1.16, 12.31], [-6.69, 6.37, 12.45], [-6.69, 9.66, 13.24], [-6.69, 3.38, 14.28], [-9.37, 7.03, 14.72], [-9.37, 0.76, 15.75], [-9.37, 4.05, 16.55], [-6.69, 9.26, 16.68], [-6.69, 5.97, 17.48], [-6.69, 1.82, 18.51], [-9.37, 8.59, 18.95], [-9.37, 4.45, 19.99], [-9.37, 1.16, 20.78], [-6.69, 6.37, 20.92], [-6.69, 9.63, 21.72], [-6.68, 3.61, 23.05], [-9.33, 7.13, 23.63], [-9.31, 0.75, 24.33], [-9.34, 4.11, 25.39], [-6.67, 9.25, 25.01], [-6.62, 6.32, 26.75], [-6.63, 2.15, 26.86], [-6.98, 8.76, 47.25], [-4.79, 7.7, 46.43], [-6.9, 8.72, 45.75], [-4.97, 7.79, 43.97], [-6.94, 8.75, 43.22], [-4.66, 7.64, 42.52], [-6.8, 8.68, 40.75], [-4.66, 7.64, 40.0], [-6.8, 8.68, 39.25], [-4.66, 7.64, 37.49], [-6.8, 8.68, 36.74], [-4.66, 7.64, 35.99], [-6.8, 8.68, 34.23], [-4.78, 7.72, 33.57], [-7.07, 8.86, 32.76], [-4.67, 7.67, 30.93], [-7.01, 8.74, 30.33], [-5.04, 7.75, 29.46], [-3.77, 9.8, 47.25], [-1.58, 8.74, 46.43], [-3.69, 9.77, 45.75], [-1.76, 8.83, 43.97], [-3.73, 9.79, 43.22], [-1.44, 8.68, 42.52], [-3.59, 9.72, 40.75], [-1.44, 8.68, 40.0], [-3.58, 9.72, 39.25], [-1.44, 8.68, 37.49], [-3.58, 9.72, 36.74], [-1.44, 8.68, 35.99], [-3.59, 9.72, 34.23], [-1.56, 8.74, 33.58], [-3.87, 9.91, 32.76], [-1.57, 8.74, 30.98], [-3.74, 9.74, 30.31], [-1.65, 8.7, 29.47], [-0.56, 0.43, 47.25], [-9.07, 9.78, 46.43], [-0.48, 0.39, 45.75], [-9.26, 9.87, 43.97], [-0.52, 0.41, 43.22], [-8.94, 9.72, 42.52], [-0.37, 0.35, 40.75], [-8.94, 9.72, 40.0], [-0.37, 0.35, 39.25], [-8.94, 9.72, 37.49], [-0.37, 0.35, 36.74], [-8.94, 9.72, 35.99], [-0.37, 0.35, 34.23], [-9.04, 9.78, 33.59], [-0.66, 0.54, 32.77], [-9.1, 9.74, 31.01], [-0.52, 0.37, 30.39], [-9.12, 9.87, 29.5], [-5.91, 5.63, 47.25], [-3.72, 4.57, 46.43], [-5.83, 5.6, 45.75], [-3.9, 4.66, 43.97], [-5.87, 5.62, 43.22], [-3.58, 4.52, 42.52], [-5.73, 5.56, 40.75], [-3.58, 4.52, 40.0], [-5.73, 5.56, 39.25], [-3.59, 4.52, 37.49], [-5.73, 5.56, 36.74], [-3.58, 4.52, 35.99], [-5.73, 5.56, 34.23], [-3.69, 4.57, 33.61], [-6.03, 5.73, 32.78], [-3.63, 4.55, 31.02], [-5.76, 5.6, 30.46], [-3.74, 4.62, 29.51], [-2.7, 6.67, 47.25], [-0.51, 5.61, 46.43], [-2.62, 6.64, 45.75], [-0.69, 5.71, 43.97], [-2.66, 6.66, 43.22], [-0.37, 5.56, 42.52], [-2.51, 6.6, 40.75], [-0.37, 5.56, 40.0], [-2.51, 6.6, 39.25], [-0.37, 5.56, 37.49], [-2.51, 6.6, 36.74], [-0.37, 5.56, 35.99], [-2.51, 6.6, 34.23], [-0.47, 5.61, 33.6], [-2.82, 6.78, 32.78], [-0.42, 5.62, 30.96], [-2.59, 6.63, 30.45], [-0.63, 5.59, 29.46], [-10.2, 7.72, 47.25], [-8.0, 6.65, 46.43], [-10.11, 7.68, 45.75], [-8.19, 6.75, 43.97], [-10.15, 7.7, 43.22], [-7.87, 6.6, 42.52], [-10.01, 7.64, 40.75], [-7.87, 6.6, 40.0], [-10.01, 7.64, 39.25], [-7.87, 6.6, 37.49], [-10.01, 7.64, 36.74], [-7.87, 6.6, 35.99], [-10.01, 7.64, 34.23], [-8.0, 6.66, 33.56], [-10.3, 7.79, 32.77], [-7.88, 6.62, 30.9], [-10.17, 7.72, 30.38], [-8.24, 6.77, 29.44], [-4.84, 2.51, 47.25], [-2.65, 1.45, 46.43], [-4.76, 2.48, 45.75], [-2.83, 1.54, 43.97], [-4.8, 2.5, 43.22], [-2.51, 1.39, 42.52], [-4.66, 2.43, 40.75], [-2.51, 1.39, 40.0], [-4.66, 2.43, 39.25], [-2.51, 1.39, 37.49], [-4.66, 2.43, 36.74], [-2.51, 1.39, 35.99], [-4.66, 2.43, 34.23], [-2.62, 1.44, 33.59], [-4.96, 2.6, 32.77], [-2.71, 1.39, 30.93], [-4.75, 2.51, 30.4], [-2.48, 1.53, 29.45], [-1.63, 3.55, 47.25], [-10.15, 2.49, 46.43], [-1.55, 3.52, 45.75], [-10.33, 2.58, 43.97], [-1.59, 3.54, 43.22], [-10.01, 2.43, 42.52], [-1.44, 3.47, 40.75], [-10.01, 2.43, 40.0], [-1.44, 3.47, 39.25], [-10.01, 2.43, 37.49], [-1.44, 3.47, 36.74], [-10.01, 2.43, 35.99], [-1.44, 3.47, 34.23], [-10.11, 2.5, 33.58], [-1.73, 3.64, 32.78], [-10.2, 2.43, 30.95], [-1.54, 3.54, 30.44], [-10.04, 2.58, 29.44], [-9.13, 4.59, 47.25], [-6.93, 3.53, 46.43], [-9.04, 4.56, 45.75], [-7.11, 3.62, 43.97], [-9.08, 4.58, 43.22], [-6.8, 3.47, 42.52], [-8.94, 4.52, 40.75], [-6.8, 3.47, 40.0], [-8.94, 4.52, 39.25], [-6.8, 3.47, 37.49], [-8.94, 4.52, 36.74], [-6.8, 3.47, 35.99], [-8.94, 4.52, 34.23], [-6.91, 3.55, 33.59], [-9.22, 4.68, 32.76], [-6.91, 3.47, 30.89], [-9.03, 4.6, 30.25], [-6.9, 3.79, 29.41], [-8.05, 1.47, 47.25], [-5.86, 0.41, 46.43], [-7.97, 1.43, 45.75], [-6.04, 0.5, 43.97], [-8.01, 1.46, 43.22], [-5.73, 0.35, 42.52], [-7.87, 1.39, 40.75], [-5.73, 0.35, 40.0], [-7.87, 1.39, 39.25], [-5.73, 0.35, 37.49], [-7.87, 1.39, 36.74], [-5.73, 0.35, 35.99], [-7.87, 1.39, 34.23], [-5.84, 0.42, 33.57], [-8.12, 1.59, 32.77], [-5.86, 0.33, 30.9], [-8.04, 1.42, 30.44], [-5.9, 0.67, 29.43]], "relaxed_positions_A": [[-4.01, 7.26, 6.51], [-4.02, 1.04, 6.85], [-4.01, 4.09, 8.17], [-1.35, 9.22, 7.92], [-1.34, 5.87, 9.05], [-1.34, 1.85, 9.86], [-4.01, 8.66, 10.41], [-4.01, 4.43, 11.59], [-4.02, 1.16, 12.31], [-1.34, 6.37, 12.45], [-1.34, 9.66, 13.24], [-1.34, 3.38, 14.28], [-4.02, 7.03, 14.72], [-4.02, 0.76, 15.75], [-4.02, 4.05, 16.55], [-1.34, 9.26, 16.68], [-1.34, 5.97, 17.48], [-1.34, 1.82, 18.51], [-4.02, 8.59, 18.95], [-4.02, 4.45, 19.99], [-4.02, 1.16, 20.78], [-1.34, 6.37, 20.92], [-1.29, 9.64, 21.57], [-1.38, 3.26, 22.66], [-3.81, 6.98, 23.2], [-4.08, 0.49, 24.3], [-3.86, 3.97, 24.89], [-1.26, 9.38, 24.88], [-1.6, 6.47, 26.5], [-1.39, 2.18, 26.66], [-9.36, 7.26, 6.51], [-9.37, 1.04, 6.85], [-9.37, 4.09, 8.17], [-6.7, 9.22, 7.92], [-6.69, 5.87, 9.05], [-6.69, 1.85, 9.86], [-9.37, 8.66, 10.41], [-9.37, 4.43, 11.59], [-9.37, 1.16, 12.31], [-6.69, 6.37, 12.45], [-6.69, 9.66, 13.24], [-6.69, 3.38, 14.28], [-9.37, 7.03, 14.72], [-9.37, 0.76, 15.75], [-9.37, 4.05, 16.55], [-6.69, 9.26, 16.68], [-6.69, 5.97, 17.48], [-6.69, 1.82, 18.51], [-9.37, 8.59, 18.95], [-9.37, 4.45, 19.99], [-9.37, 1.16, 20.78], [-6.69, 6.37, 20.92], [-6.75, 9.62, 21.84], [-6.6, 3.49, 22.77], [-9.36, 7.03, 23.82], [-9.27, 0.77, 24.55], [-9.21, 4.24, 26.02], [-6.81, 9.26, 25.88], [-6.03, 6.06, 26.58], [-6.38, 2.24, 26.68], [-7.05, 8.74, 46.91], [-4.86, 7.68, 46.09], [-6.97, 8.71, 45.41], [-5.04, 7.77, 43.63], [-7.01, 8.73, 42.88], [-4.72, 7.63, 42.18], [-6.86, 8.67, 40.41], [-4.72, 7.63, 39.66], [-6.86, 8.67, 38.92], [-4.72, 7.63, 37.15], [-6.86, 8.67, 36.4], [-4.72, 7.63, 35.65], [-6.86, 8.67, 33.89], [-4.94, 7.76, 33.08], [-7.11, 8.78, 32.42], [-4.67, 7.57, 30.62], [-7.07, 9.07, 28.71], [-5.11, 7.79, 29.21], [-3.84, 9.78, 46.91], [-1.64, 8.72, 46.09], [-3.75, 9.75, 45.41], [-1.83, 8.82, 43.63], [-3.79, 9.77, 42.88], [-1.51, 8.67, 42.18], [-3.65, 9.71, 40.41], [-1.51, 8.67, 39.66], [-3.65, 9.71, 38.92], [-1.51, 8.67, 37.15], [-3.65, 9.71, 36.4], [-1.51, 8.67, 35.65], [-3.65, 9.71, 33.89], [-1.67, 8.75, 33.15], [-3.93, 9.93, 32.44], [-1.49, 8.6, 30.66], [-3.98, 9.69, 30.05], [-1.95, 8.78, 29.24], [-0.62, 0.41, 46.91], [-9.14, 9.76, 46.09], [-0.54, 0.38, 45.41], [-9.32, 9.86, 43.63], [-0.58, 0.4, 42.88], [-9.0, 9.71, 42.18], [-0.44, 0.34, 40.41], [-9.0, 9.71, 39.66], [-0.44, 0.34, 38.92], [-9.0, 9.71, 37.15], [-0.44, 0.33, 36.4], [-9.0, 9.71, 35.65], [-0.44, 0.34, 33.89], [-9.12, 9.78, 33.1], [-0.75, 0.53, 32.45], [-9.2, 9.74, 30.59], [-0.65, 0.26, 30.02], [-9.22, 10.01, 29.12], [-5.98, 5.62, 46.91], [-3.79, 4.56, 46.09], [-5.89, 5.59, 45.41], [-3.97, 4.65, 43.63], [-5.93, 5.61, 42.88], [-3.65, 4.5, 42.18], [-5.79, 5.54, 40.41], [-3.65, 4.5, 39.66], [-5.79, 5.54, 38.92], [-3.65, 4.5, 37.15], [-5.79, 5.54, 36.4], [-3.65, 4.5, 35.65], [-5.79, 5.54, 33.89], [-3.81, 4.61, 33.18], [-6.09, 5.7, 32.45], [-3.53, 4.51, 30.65], [-6.04, 5.72, 30.15], [-4.03, 4.76, 29.25], [-2.77, 6.66, 46.91], [-0.57, 5.6, 46.09], [-2.68, 6.63, 45.41], [-0.75, 5.69, 43.63], [-2.72, 6.65, 42.88], [-0.44, 5.54, 42.18], [-2.58, 6.58, 40.41], [-0.44, 5.54, 39.66], [-2.58, 6.58, 38.92], [-0.44, 5.54, 37.15], [-2.58, 6.58, 36.4], [-0.44, 5.54, 35.65], [-2.58, 6.58, 33.89], [-0.52, 5.61, 33.21], [-2.94, 6.79, 32.47], [-0.54, 5.64, 30.62], [-2.64, 6.61, 30.12], [-0.65, 5.69, 29.13], [-10.26, 7.7, 46.91], [-8.07, 6.64, 46.09], [-10.18, 7.67, 45.41], [-8.25, 6.73, 43.63], [-10.22, 7.69, 42.88], [-7.93, 6.58, 42.18], [-10.08, 7.63, 40.41], [-7.93, 6.58, 39.66], [-10.07, 7.63, 38.92], [-7.93, 6.58, 37.15], [-10.07, 7.63, 36.4], [-7.93, 6.58, 35.65], [-10.08, 7.63, 33.89], [-8.08, 6.67, 33.18], [-10.35, 7.79, 32.45], [-8.27, 6.26, 30.4], [-10.07, 7.64, 30.11], [-8.06, 6.86, 29.03], [-4.91, 2.49, 46.91], [-2.71, 1.43, 46.09], [-4.82, 2.46, 45.41], [-2.9, 1.53, 43.63], [-4.86, 2.48, 42.88], [-2.58, 1.38, 42.18], [-4.72, 2.42, 40.41], [-2.58, 1.38, 39.66], [-4.72, 2.42, 38.92], [-2.58, 1.38, 37.15], [-4.72, 2.42, 36.4], [-2.58, 1.38, 35.65], [-4.72, 2.42, 33.89], [-2.71, 1.46, 33.21], [-5.05, 2.56, 32.44], [-2.81, 1.26, 30.62], [-4.67, 2.59, 30.05], [-2.53, 1.72, 29.22], [-1.69, 3.54, 46.91], [-10.21, 2.47, 46.09], [-1.61, 3.5, 45.41], [-10.39, 2.57, 43.63], [-1.65, 3.52, 42.88], [-10.07, 2.42, 42.18], [-1.51, 3.46, 40.41], [-10.07, 2.42, 39.66], [-1.51, 3.46, 38.92], [-10.08, 2.42, 37.15], [-1.51, 3.46, 36.4], [-10.07, 2.42, 35.65], [-1.51, 3.46, 33.89], [-10.19, 2.5, 33.17], [-1.82, 3.66, 32.46], [-10.32, 2.21, 30.69], [-1.41, 3.54, 30.21], [-10.13, 2.67, 29.28], [-9.19, 4.58, 46.91], [-7.0, 3.52, 46.09], [-9.11, 4.54, 45.41], [-7.18, 3.61, 43.63], [-9.15, 4.57, 42.88], [-6.86, 3.46, 42.18], [-9.0, 4.5, 40.41], [-6.86, 3.46, 39.66], [-9.0, 4.5, 38.92], [-6.86, 3.46, 37.15], [-9.0, 4.5, 36.4], [-6.86, 3.46, 35.65], [-9.0, 4.5, 33.89], [-7.05, 3.57, 33.07], [-9.24, 4.65, 32.42], [-6.73, 3.44, 30.61], [-9.13, 4.72, 28.78], [-7.05, 3.66, 29.17], [-8.12, 1.45, 46.91], [-5.93, 0.39, 46.09], [-8.04, 1.42, 45.41], [-6.11, 0.48, 43.63], [-8.08, 1.44, 42.88], [-5.79, 0.34, 42.18], [-7.93, 1.38, 40.41], [-5.79, 0.33, 39.66], [-7.93, 1.38, 38.92], [-5.79, 0.34, 37.15], [-7.93, 1.38, 36.4], [-5.79, 0.34, 35.65], [-7.93, 1.38, 33.89], [-5.96, 0.41, 33.15], [-8.2, 1.52, 32.45], [-6.18, 0.13, 30.46], [-8.12, 1.53, 30.14], [-5.79, 0.69, 29.12]], "largest_force_eV_per_A": 0.028}, "notes_on_the_results": {"warnings": ["The joined cell has rearranged, moving an atom of Ca in CaO₂ by 1.3 Å, and another search could end elsewhere.", "The comparison with measurements had no search of the whole zone, and took every spin–orbit shift from r²SCAN, so it doesn't test how the edges of CaO₂ are found here."]}, "run_times": ["structure search with the learned potential PET-MAD and D3 (240 atoms): 817 s on 16 vCPUs (AMD EPYC).", "r²SCAN+rVV10 potentials and edges of a bulk crystal in our DFT code, 2 runs (3 to 12 atoms): 4 to 11 s each on 16 vCPUs (AMD EPYC).", "HSE06 band edges of a bulk crystal in our DFT code, 2 runs (3 to 12 atoms): 6 to 7 s each on 16 vCPUs (AMD EPYC).", "r²SCAN+rVV10 relaxation of a slab in our DFT code, 6 runs (60 to 240 atoms): 58 to 3,949 s each on 16 vCPUs (AMD EPYC, Intel Xeon).", "r²SCAN+rVV10 single point of a slab in our DFT code, 5 runs (60 to 240 atoms): 31 to 376 s each on 16 vCPUs (Intel Xeon).", "HSE06 band edges of Cs₂S, at listed points and over the zone, in our DFT code (12 atoms): 17 s on 16 vCPUs (AMD EPYC).", "HSE06 band edges of CaO₂, at listed points and over the zone, in our DFT code (3 atoms): 11 s on 16 vCPUs (AMD EPYC)."]}